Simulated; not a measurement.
{"formula": "Ra3Gd2MoO9", "space_group": "P-3m1", "property": "band gap", "method": {"name": "HSE06, without phonons or spin–orbit coupling, but for the values that name the coupling", "program": "dft", "known_error": "In our tests on 25 oxides of early transition metals to which it gave 2 to 4 eV, HSE06 missed the measured gap, mostly an edge of absorption, by 0.4 eV on average, and was usually too wide."}, "notes": ["The least direct gap is taken within one spin.", "That is with the moments along c, and is only an estimate, since a magnet's band edges may be other states in the two methods.", "The remaining notes are on the crystal's structure and ground state.", "Nearly all the compounds of Ra from which the hull is built are copies of like elements' compounds, so a missing competing phase is likelier than usual.", "r²SCAN can choose the wrong magnetic order, or give one to a crystal that really has none."], "caution": "The crystal's structure or ground state is in some doubt; see the notes after the results.", "values": {"band_gap_eV": 3.12, "gap_type": "indirect", "valence_top_at": "Γ", "conduction_bottom_at": "L", "least_direct_gap_eV": 3.16, "least_direct_gap_at": "Γ", "band_gap_with_spin_orbit_eV": 3.08}, "structure": {"cell": {"a": 6.145, "c": 7.506}, "sites": [["Ra", "1a", 0, 0, 0], ["Ra", "2d", "1/3", "2/3", 0.323], ["Gd", "2d", "1/3", "2/3", 0.8292], ["Mo", "1b", 0, 0, 0.5], ["O", "3e", 0.5, 0, 0], ["O", "6i", 0.1491, 0.8509, 0.647]], "relaxed_in": "r²SCAN", "starting_structure": "a guess, made by putting other elements into another crystal's structure, with its cell estimated from like compounds, by learned potentials and a fit to DFT's volumes"}, "ground_state": {"method": "r²SCAN", "program": "dft", "energy_above_hull_meV_per_atom": 0, "band_gap_eV": 2.0, "band_gap_with_spin_orbit_eV": 1.97, "magnetic_order": "ferromagnetic", "kind_of_order_is_decided_in_this_method": false}, "notes_on_the_results": {"notes": ["Both edges belong to the majority spin.", "The gap with spin–orbit coupling is HSE06's, less the 0.04 eV that the coupling takes from the gap in r²SCAN on this structure.", "The remaining notes are on the crystal's structure and ground state.", "The magnetic order is undecided, since the lowest states are too close to rank with confidence.", "The gap depends on the order: in r²SCAN and on the same k-points, another state, with opposed spins and no net moment, has a gap that is 0.28 eV wider."]}, "run_times": {"this_property": ["HSE06 single point with band energies (15 atoms, 36 k-points, bands at 3 k-points, spin-polarised): 38 s on 32 vCPUs (Intel Xeon)."]}}